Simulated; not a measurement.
{"title": "Ordered monolayers of R–PO(OH)₂ (R = butyl) on bare Cu(111)", "method": "Plane-wave PAW DFT in VASP 6.6.1, at 0 K with no vibrations. rev-vdW-DF2 relaxed the structures, and r²SCAN+rVV10, optB88-vdW and BEEF-vdW are single points on those. The three vdW-DFs use VASP's recommended PAW datasets at 500 eV, and r²SCAN+rVV10 harder ones at 600 eV. The single points have real-space projectors, a dipole correction and on a metal a finer mesh of k-points than the relaxations. Smearing is Gaussian, of 0.15 eV on a metal and otherwise 0.03, and energies are extrapolated to none. At each density, rigid molecules with extended chains were packed from random starts, the learned potential PET-MAD-S with D3 relaxed and varied the best of those, and DFT relaxed the lowest few. The free molecule is the lowest of up to four conformers, with its chain extended. A second search on the potential began from the lowest arrangements of the heads and their protons that it had found with ethyl tails.", "known_errors": "This kind of calculation missed our marks against measured monolayers, each of which was compared at its measured density, or else at the one with the lowest energy per molecule. For 33 layers the change of work function was off by 0.5 to 0.6 eV (69 to 87%, by the functional), mostly too negative, which is about as poor as guessing one value. Only 8 of those were measured from a clean face, and there rev-vdW-DF2 was off by 0.4 eV (56%). The tilts of 22 were off by 23° (109%), mostly too large. The thicknesses of 13 were off by 18%, and the densities of 18 by 19%, both mostly too small. The energies are unchecked. A second, harder search of 55 random layers found a packing over 0.1 eV lower for 3 of them, by up to 0.3 eV (16%). It moved their changes of work function, which depend strongly on the packing, by about 0.14 eV (12%) on average, and by up to 1.6 eV. Finer k-points moved 16 layers' energies by at most 0.02 eV (0.3% on average). The layer is a perfect crystal with at most three molecules in its cell, on a flat face. So small a cell can space the heads unevenly, which overstates a layer's crowding. A real layer has disordered chains, domains and pinholes, and may rebuild the face, as thiolates do on Cu, Ag and Au by binding adatoms. The search started from the stated form of the head, with acidic protons free to move, so another form may be lower. No barrier to forming the layer, or to its falling apart, was calculated. The energies leave out the entropy that a gas loses on binding, and any solvent, so they don't by themselves say which density forms. ", "face": {"name": "bare Cu(111)", "made": "The slab was cut from the bulk crystal, with 4 atomic layers. The lowest 2 are held at the bulk's places. It keeps the lattice constants of r²SCAN+rVV10, and was relaxed again in each layer's own cell."}, "molecule": {"formula": "C₄H₁₁O₃P", "smiles": "OP(=O)(O)CCCC", "R": "butyl"}, "equation": "R–PO(OH)₂ → RPO₃H* + ½ H₂", "notation": "* marks what is on the face, and a negative energy is downhill from the clean face and the gas. A tilt is from the face's normal, and the thickness runs from the clean face's highest atom to each molecule's highest, both other than H, and is averaged over the cell's molecules. The change of work function is that of the vacuum level over the face, against that under the slab.", "layers": [{"molecules_per_nm²": 5.21, "area_per_molecule_Å²": 19.2, "molecules_in_the_cell": 2, "k_points": "5×10", "energy_of_the_equation_per_molecule_eV": {"rev-vdW-DF2": -1.55, "r²SCAN+rVV10": -1.86, "optB88-vdW": -1.83, "BEEF-vdW": -0.94}, "energy_per_area_in_rev-vdW-DF2_eV_per_nm²": -8.1, "change_of_work_function_eV": {"rev-vdW-DF2": -1.1, "r²SCAN+rVV10": -1.14, "optB88-vdW": -1.03, "BEEF-vdW": -0.93}, "work_function_of_the_clean_slab_eV": {"rev-vdW-DF2": 5.07, "r²SCAN+rVV10": 4.95, "optB88-vdW": 5.08, "BEEF-vdW": 4.99}, "tilt_of_each_tail_degrees": [27, 25], "thickness_Å": 7.7, "gauche_bonds_within_the_cell's_tails": 0, "each_molecule's_bonds_to_the_face_Å": ["O–Cu 2.01, O–Cu 2.06, O–Cu 2.22", "O–Cu 2.03, O–Cu 2.07"], "packings_relaxed_with_the_potential": 240, "DFT's_other_packings_above_it_eV_per_molecule": [0.05, 0.11, 0.17]}, {"molecules_per_nm²": 4.55, "area_per_molecule_Å²": 22.0, "molecules_in_the_cell": 1, "k_points": "8×9", "energy_of_the_equation_per_molecule_eV": {"rev-vdW-DF2": -1.63, "r²SCAN+rVV10": -1.9, "optB88-vdW": -1.88, "BEEF-vdW": -1.16}, "energy_per_area_in_rev-vdW-DF2_eV_per_nm²": -7.4, "change_of_work_function_eV": {"rev-vdW-DF2": -1.16, "r²SCAN+rVV10": -1.21, "optB88-vdW": -1.12, "BEEF-vdW": -0.99}, "work_function_of_the_clean_slab_eV": {"rev-vdW-DF2": 5.07, "r²SCAN+rVV10": 4.94, "optB88-vdW": 5.09, "BEEF-vdW": 4.97}, "tilt_of_each_tail_degrees": [19], "thickness_Å": 7.8, "gauche_bonds_within_the_cell's_tails": 0, "each_molecule's_bonds_to_the_face_Å": ["O–Cu 2.06, O–Cu 2.11, O–Cu 2.35"], "packings_relaxed_with_the_potential": 234, "DFT's_other_packings_above_it_eV_per_molecule": [0.09, 0.1]}, {"molecules_per_nm²": 3.64, "area_per_molecule_Å²": 27.4, "molecules_in_the_cell": 1, "k_points": "7×10", "energy_of_the_equation_per_molecule_eV": {"rev-vdW-DF2": -1.55, "r²SCAN+rVV10": -1.87, "optB88-vdW": -1.79, "BEEF-vdW": -1.04}, "energy_per_area_in_rev-vdW-DF2_eV_per_nm²": -5.7, "change_of_work_function_eV": {"rev-vdW-DF2": -1.02, "r²SCAN+rVV10": -1.07, "optB88-vdW": -0.97, "BEEF-vdW": -0.88}, "work_function_of_the_clean_slab_eV": {"rev-vdW-DF2": 5.07, "r²SCAN+rVV10": 4.95, "optB88-vdW": 5.08, "BEEF-vdW": 4.99}, "tilt_of_each_tail_degrees": [51], "thickness_Å": 6.4, "gauche_bonds_within_the_cell's_tails": 0, "each_molecule's_bonds_to_the_face_Å": ["O–Cu 2.07, O–Cu 2.11, O–Cu 2.29"], "packings_relaxed_with_the_potential": 239, "DFT's_other_packings_above_it_eV_per_molecule": [0.03, 0.08]}], "between_the_densities": {"molecules_per_nm²_with_the_lowest_energy_per_molecule": {"rev-vdW-DF2": 4.55, "r²SCAN+rVV10": 4.55, "optB88-vdW": 4.55, "BEEF-vdW": 4.55}, "one_density_is_within_0.05_eV_of_the_lowest_in_every_method": true, "energy_of_each_added_molecule_eV": {"from 3.64 to 4.55 per nm²": {"rev-vdW-DF2": -1.9, "r²SCAN+rVV10": -2.0, "optB88-vdW": -2.2, "BEEF-vdW": -1.6}, "from 4.55 to 5.21 per nm²": {"rev-vdW-DF2": -1.0, "r²SCAN+rVV10": -1.6, "optB88-vdW": -1.4, "BEEF-vdW": 0.6}}, "note": "An added molecule's energy is a small difference between two layers, which magnifies their errors several times."}, "structure_of_one_layer": {"molecules_per_nm²": 4.55, "cell_Å": [[-2.518, 4.36, 0.0], [-3.776, -2.18, 0.0], [0.0, 0.0, 36.0]], "atoms_Å": ["Cu -2.52 1.45 1.00 held", "Cu -1.26 0.73 3.06 held", "Cu 0.02 0.01 5.11", "Cu -5.00 1.48 7.21", "Cu -1.26 -0.73 1.00 held", "Cu -2.52 2.91 3.06 held", "Cu -1.26 2.20 5.16", "Cu -3.75 -0.69 7.14", "Cu -3.78 -0.73 1.00 held", "Cu -2.52 -1.45 3.06 held", "Cu -3.76 2.19 5.17", "Cu -2.50 1.43 7.30", "Cu -5.04 1.45 1.00 held", "Cu -3.78 0.73 3.06 held", "Cu -2.48 0.02 5.15", "Cu -1.22 -0.69 7.20", "O -0.86 2.63 10.67", "P -2.27 2.85 10.02", "O -2.24 3.99 8.98", "O -2.75 1.52 9.39", "C -3.36 3.36 11.37", "C -3.20 2.57 12.67", "C -4.17 3.05 13.76", "C -4.06 2.22 15.03", "H -3.84 0.82 10.12", "H -4.40 3.29 10.98", "H -3.16 4.44 11.52", "H -2.16 2.68 13.04", "H -3.36 1.50 12.49", "H -5.21 2.99 13.36", "H -3.99 4.11 13.98", "H -4.78 2.55 15.80", "H -4.26 1.15 14.83", "H -3.05 2.29 15.47"]}, "run_times": ["rev-vdW-DF2 relaxation of a molecule in VASP, with the learned potential PET-MAD-S choosing the steps, 4 runs (19 atoms): 325 to 1,616 s each on 32 vCPUs (AMD EPYC).", "single points of a molecule in VASP, in rev-vdW-DF2, optB88-vdW, BEEF-vdW (19 atoms): 177 s on 32 vCPUs (Intel Xeon).", "single points of a molecule in VASP, in r²SCAN+rVV10 (19 atoms): 283 s on 32 vCPUs (AMD EPYC).", "rev-vdW-DF2 relaxation of a molecule in VASP, with the learned potential PET-MAD-S choosing the steps (2 atoms): 160 s on 8 vCPUs (AMD EPYC).", "single points of a molecule in VASP, in rev-vdW-DF2, optB88-vdW, BEEF-vdW (2 atoms): 206 s on 8 vCPUs (AMD EPYC).", "single points of a molecule in VASP, in r²SCAN+rVV10 (2 atoms): 183 s on 8 vCPUs (AMD EPYC).", "search over packings with the learned potential PET-MAD-S and D3, 6 runs (52 to 64 atoms): 348 to 493 s each on 32 vCPUs (AMD EPYC).", "rev-vdW-DF2 relaxation in VASP, with the learned potential PET-MAD-S choosing the steps, 4 runs (64 atoms): 2,003 to 4,474 s each on 32 vCPUs (AMD EPYC, Intel Xeon).", "rev-vdW-DF2 relaxation in VASP, with the learned potential PET-MAD-S choosing the steps, 13 runs (16 to 38 atoms): 527 to 3,963 s each on 16 vCPUs (AMD EPYC, Intel Xeon).", "single points in VASP, in rev-vdW-DF2, optB88-vdW, BEEF-vdW (64 atoms): 2,309 s on 32 vCPUs (AMD EPYC).", "single points in VASP, in r²SCAN+rVV10, 6 runs (16 to 64 atoms): 620 to 3,196 s each on 32 vCPUs (AMD EPYC, Intel Xeon).", "single points in VASP, in rev-vdW-DF2, with spin (64 atoms): 1,023 s on 32 vCPUs (AMD EPYC).", "single points in VASP, in rev-vdW-DF2, optB88-vdW, BEEF-vdW, 7 runs (16 to 38 atoms): 1,169 to 4,266 s each on 16 vCPUs (AMD EPYC).", "search over packings with the learned potential PET-MAD-S and D3, 12 runs (28 to 38 atoms): 178 to 423 s each on 16 vCPUs (AMD EPYC, Intel Xeon).", "single points in VASP, in rev-vdW-DF2, with spin, 2 runs (34 to 38 atoms): 703 to 856 s each on 16 vCPUs (AMD EPYC)."]}